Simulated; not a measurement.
{"formula": "Ge3O4", "space_group": "P4_2/mbc", "property": "surface energy and band edges", "of": {"face": "(2 1 0)", "terminations": ["Ge (out of 4 Ge), with GeO2 (out of GeO3) at 0.68 Å, 2 O at 1.25 Å, Ge at 1.40 Å, Ge at 1.73 Å, Ge2O2 (out of Ge2O4) at 1.85 Å, Ge at 1.99 Å, 2 O at 2.46 Å, 3 O (out of GeO3) at 3.09 Å and O at 3.35 Å beneath it as cut", "Ge (out of GeO3), with Ge at 0.66 Å, 2 O (out of Ge2O4) at 1.11 Å, O (out of GeO3) at 2.43 Å, O at 2.62 Å, 3 Ge (out of 4 Ge) at 2.90 Å and O at 3.23 Å beneath it as cut"]}, "method": {"name": "r²SCAN on a slab", "program": "dft"}, "notes": ["The cut isn't flat, but goes round some atoms.", "The cut breaks 7.9 Ge–O (2.04 Å) bonds per nm², for the two new faces together.", "The slab's two sides differ, so its energy and stress are their means, and any pair of numbers is in the order of the terminations.", "The slab is bare and stoichiometric. A learned potential (PET-OMat) chose its cut.", "The remaining notes are on the crystal's structure and ground state.", "The gap in r²SCAN is typically 20 to 30% too narrow, by our tests."], "caution": "Some of these results are doubtful; see the notes after them.", "values": {"mean_surface_energy_J_per_m2": null, "ionisation_energy_eV": null, "electron_affinity_eV": null}, "structure": {"cell": {"a": 8.042, "c": 5.641}, "sites": [["Ge", "4d", 0, 0.5, 0.25], ["Ge", "8h", 0.1479, 0.1674, 0], ["O", "8g", 0.3318, 0.8318, 0.25], ["O", "8h", 0.1023, 0.6203, 0]], "relaxed_in": "r²SCAN", "starting_structure": "a guess, made by putting other elements into another crystal's structure, and relaxing or resizing it with learned potentials", "slab": {"atoms": 140, "thickness_A": 18.0, "surface_cell": {"a": 5.64, "b": 17.98, "gamma": 90.0}}}, "ground_state": {"method": "r²SCAN", "program": "dft", "energy_above_hull_meV_per_atom": 100, "magnetic_order": "none"}, "notes_on_the_results": {"notes": ["As cut, the slab has an electric field inside, from a polar cut or from charge that passes between its sides, and it wasn't relaxed. Another termination of this face needn't have one. Such a field tilts a slab's levels, and makes its energy depend on its thickness. So its figures are unreliable, and none is given as a value.", "The remaining notes are on the crystal's structure and ground state.", "Learned potentials relaxed some other structures of this formula and put them higher, and DFT didn't calculate them, so one may still be lower."], "on_the_method": {"known_error": "None applies, since it gives no value."}}, "run_times": {"this_property": ["The learned potential PET-OMat, first guess at the structure, which DFT may not use (28 atoms): 15 s on 4 vCPUs (Intel Xeon).", "The learned potential PET-OMat, screening and relaxations of candidate slabs, 4 runs: from 71 s (at most 128 atoms, 1 face) to 5.0 min (at most 128 atoms, 9 faces) on 16 vCPUs (Intel Xeon), summing to 14 min.", "r²SCAN relaxation in a fixed cell, 6 runs (cell with vacuum): from 25 s (56 atoms, 6 k-points, 7 steps) to 5.4 min (140 atoms, 8 k-points, 12 steps) on 16 vCPUs (Intel Xeon), summing to 12 min.", "r²SCAN single point, 9 runs: from 14 s (56 atoms, 8 k-points, cell with vacuum) to 9.5 min (140 atoms, 40 k-points, cell with vacuum) on 16 vCPUs, summing to 20 min.", "r²SCAN single point, 6 runs: from 16 s (28 atoms, 36 k-points) to 49 s (56 atoms, 6 k-points, cell with vacuum) on 4 vCPUs (Intel Xeon), summing to 3.0 min.", "r²SCAN single point with band energies, 3 runs (cell with vacuum): from 1.7 min (84 atoms, 8 k-points, bands at 18 k-points) to 11 min (140 atoms, 10 k-points, bands at 22 k-points) on 16 vCPUs (Intel Xeon), summing to 15 min.", "r²SCAN single point with band energies (28 atoms, 36 k-points, bands at 1 k-point): 13 s on 4 vCPUs (Intel Xeon).", "HSE06 single point with band energies (28 atoms, 36 k-points, bands at 1 k-point): 38 s on 16 vCPUs (AMD EPYC).", "HSE06 single point, 2 runs (56 atoms, 6 k-points, cell with vacuum): 2.0 to 3.0 min each on 16 vCPUs (Intel Xeon).", "Together these used 18 vCPU-hours.", "These runs were for 4 cuts of its faces together."]}}